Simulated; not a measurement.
{"formula": "Ag3BiCd2O6", "space_group": "C2/m", "property": "plasma frequency and Fermi velocity", "method": {"name": "r²SCAN", "program": "The DFT code and BoltzTraP2 26.3.1", "known_error": "In our tests on 28 metals, its plasma frequencies missed the measured ones by 13% in the median and were mostly too high, most of all in the magnets Fe and FeSn, at 1.7 and 2.6 times the measured."}, "notes": ["BoltzTraP2 interpolated the bands from 815 irreducible k-points. The sums over the Fermi surface are at 300 K, without spin–orbit coupling. The plasma frequency is Drude's, unscreened. All electrons are taken to have one mean free path λ, which isn't calculated. Correlations that make electrons heavier are left out.", "The remaining notes are on the crystal's structure and ground state.", "r²SCAN puts Cu's and Ag's filled d levels too high, so such a compound's gap is typically 0.8 to 1.5 eV too narrow, and can close."], "caution": "Some of these results are doubtful; see the notes after them.", "values": {"plasma_frequency_eV": 0.49, "rms_fermi_velocity_1e5_m_per_s": 1.93, "resistivity_times_mean_free_path_1e-16_ohm_m2": 536, "lowest_plasma_frequency_eV": 0.46, "highest_plasma_frequency_eV": 0.53, "resistivity_times_mean_free_path_along_best_axis_1e-16_ohm_m2": 453, "resistivity_times_mean_free_path_along_worst_axis_1e-16_ohm_m2": 635}, "structure": {"cell": {"a": 5.835, "b": 10.142, "c": 6.689, "beta": 107.87}, "sites": [["Ag", "2a", 0, 0, 0], ["Ag", "4g", 0, 0.3494, 0], ["Bi", "2d", 0, 0.5, 0.5], ["Cd", "4h", 0, 0.1669, 0.5], ["O", "4i", 0.1289, 0, 0.3253], ["O", "8j", 0.0924, 0.3453, 0.325]], "relaxed_in": "r²SCAN", "starting_structure": "a guess, made by putting other elements into another crystal's structure, and relaxing or resizing it with learned potentials"}, "ground_state": {"method": "r²SCAN", "program": "dft", "energy_above_hull_meV_per_atom": 0, "magnetic_order": "none"}, "notes_on_the_results": {"notes": ["The plasma frequency is 0.53 eV at 4° from c, 0.48 along b and 0.46 at 4° from the normal to the bc plane, with a root mean square of 0.49.", "The resistivity times λ is 453 × 10⁻¹⁶ Ω m² at 15° from c, 552 along b and 635 at 15° from the normal to the bc plane, with a harmonic mean of 536.", "In this method it has few carriers, whose number rests on a slight overlap of the bands, so these figures are only rough."]}, "run_times": {"this_property": ["r²SCAN single point with band energies, 5 runs (12 atoms, 240 k-points): from 8 s (bands at 129 k-points) to 58 s (bands at 815 k-points) on 16 vCPUs, summing to 2.1 min.", "BoltzTraP2, band interpolation and Boltzmann transport, 3 runs (12 atoms, 3 bands): from 2 s (129 irreducible k-points) to 4 s (815 irreducible k-points) on 4 vCPUs (Intel Xeon), summing to 8 s.", "Together these used 34 vCPU-minutes."]}}